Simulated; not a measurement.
{"formula": "ZrRuI6", "space_group": "P31m", "property": "effective masses", "method": {"name": "r²SCAN+rVV10 without spin–orbit coupling or phonons, as the bare bands' conductivity masses, averaged over each edge's carriers at 300 K", "program": "The DFT code and BoltzTraP2 26.3.1"}, "notes": ["A carrier's mass is the harmonic mean over directions.", "The distance to the next band is the least at one k-point, among the states within 0.1 eV of the edge.", "Spin–orbit coupling on its heavy atoms can change the masses markedly.", "The remaining notes are on the crystal's structure and ground state.", "The gap of a halide in r²SCAN+rVV10 is typically 25 to 35% too narrow, by our tests."], "caution": "Some of these results are doubtful; see the notes after them.", "structure": {"cell": {"a": 7.156, "c": 6.488}, "sites": [["Zr", "1a", 0, 0, 0], ["Ru", "1a", 0, 0, 0.4599], ["I", "3c", 0.3083, 0, 0.7101], ["I", "3c", 0.6742, 0, 0.2412]], "relaxed_in": "r²SCAN+rVV10", "starting_structure": "a guess, made by putting other elements into another crystal's structure, and relaxing or resizing it with learned potentials"}, "values": {"electron_mass_mₑ": 1.7, "electron_masses_by_direction_mₑ": {"in the ab plane": 2.4, "along c": 1.1}, "electron_density_of_states_mass_mₑ": 3.2, "effective_density_of_conduction_states_at_300_K_per_cm3": 1.4e+20, "conduction_bottom_at": "M", "distance_to_the_next_conduction_band_eV": 0.08, "hole_mass_mₑ": 8.2, "hole_masses_by_direction_mₑ": {"in the ab plane": 6.6, "along c": 17}, "hole_density_of_states_mass_mₑ": 18, "effective_density_of_valence_states_at_300_K_per_cm3": 2e+21, "valence_top_at": "M", "distance_to_the_next_valence_band_eV": 0.0}, "ground_state": {"method": "r²SCAN+rVV10", "program": "dft", "energy_above_hull_meV_per_atom": 0, "magnetic_order": "none"}, "notes_on_the_results": {"notes": ["HSE06 puts the valence top at A, so the holes' masses may differ from these."], "on_the_method": {"known_error": "We have no test on bands as narrow as its holes', whose masses depend strongly on the functional, and whose real carriers often hop as small polarons."}}, "run_times": {"this_property": ["r²SCAN+rVV10 single point with band energies, 2 runs (8 atoms, 4×4×4 k-mesh): 17 s (bands at 1 k-point) and 35 s (bands at 37 k-points) on 4 vCPUs (Intel Xeon).", "r²SCAN+rVV10 single point with band energies, 4 runs (8 atoms, 4×4×4 k-mesh): from 13 s (bands at 66 k-points) to 37 s (bands at 320 k-points) on 16 vCPUs (Intel Xeon), summing to 93 s.", "BoltzTraP2, band interpolation and Boltzmann transport (8 atoms, 6 bands, 268 irreducible k-points): 4 s on 4 vCPUs (AMD EPYC).", "Together these used 29 vCPU-minutes."]}}